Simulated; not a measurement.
{"formula": "RaTc2P2", "space_group": "I4/mmm", "property": "orbital make-up of the electronic states", "method": {"name": "r²SCAN, with Löwdin's projections of the states", "program": "our DFT code", "known_error": "In our tests on 61 crystals, our DFT code and VASP agreed within 0.05 eV on a centre and 1 point on a share nine times in ten, but another choice of orbitals often changes a share by 10 to 60% of itself, and typically moves a centre by 0.1 eV, or by 0.3 for an early metal's d and 0.7 for a metal's p."}, "notes": ["Our DFT code projects the states on free atoms' orbitals, made orthogonal by Löwdin's method, and our own script averages over energy, so counts and shares are approximate.", "A shell's centre is the mean energy of the middle 80% of its filled states, over all its element's atoms, and its marks are the means around their 10% and 90% points. Its count includes its share of the bonds, so a formally empty shell has one too.", "Energies are from the Fermi level, and states are counted down to −12 eV, or −17 for P 3p. A shell may have gaps between its marks, so its centre is a mean and needn't be a level. Weight in a distant band can pull a mark far out, and the centre too.", "Densities of states are of both spins, and are converged to about 5%, except beside narrow peaks and in dips. Those at the Fermi level are averaged over about 0.1 eV, so beside a steep edge they take in its tail.", "The rest of the states lies in shells that aren't named, such as most elements' outer s, or in no orbital, as between the atoms. Most metals' empty p shells aren't projected on, so their neighbours' counts and shares take in part of that weight.", "The empty d shell of Ra is projected on for the shares, and not for the counts.", "The d shell of Ra is wide enough to take in part of the neighbours' states, so its weight at the Fermi level can be too high.", "The values leave out spin–orbit coupling.", "The remaining notes are on the crystal's structure and ground state.", "Nearly all the compounds of Ra from which the hull is built are copies of like elements' compounds, so a missing competing phase is likelier than usual."], "caution": "The crystal's structure or ground state is in some doubt; see the notes after the results.", "values": {"filled_shells": {"Tc 4d": {"electrons_per_atom": 6.4, "centre_eV": -2.37, "lower_mark_eV": -5.5, "upper_mark_eV": -0.4}, "P 3p": {"electrons_per_atom": 3.8, "centre_eV": -3.95, "lower_mark_eV": -5.4, "upper_mark_eV": -1.9}}, "states_at_the_fermi_level_per_eV_per_atom": 0.62, "mean_states_per_eV_per_atom_in_ranges_from_the_fermi_level": {"−1.5 to 0 eV": 0.88, "−0.3 to 0 eV": 0.91, "0 to 0.3 eV": 0.62, "0 to 1.5 eV": 0.49}, "shares_at_the_fermi_level_percent": {"Tc 4d": 80, "P 3p": 10, "Ra 6d": 4, "the rest": 6}, "states_at_the_fermi_level_per_eV_per_atom_of_its_element": {"Ra 6d": 0.12, "Tc 4d": 1.23, "P 3p": 0.16}}, "structure": {"cell": {"a": 4.054, "c": 12.887}, "sites": [["Ra", "2a", 0, 0, 0], ["Tc", "4d", 0, 0.5, 0.25], ["P", "4e", 0, 0, 0.3438]], "relaxed_in": "r²SCAN", "starting_structure": "a guess, made by putting other elements into another crystal's structure, with its cell estimated from like compounds, by learned potentials and a fit to DFT's volumes"}, "ground_state": {"method": "r²SCAN", "program": "our DFT code", "energy_above_hull_meV_per_atom": 24, "magnetic_order": "ferromagnetic", "kind_of_order_is_decided_in_this_method": false}, "notes_on_the_results": {"notes": ["Within 1.5 eV of the Fermi level the density of states, per eV and atom and averaged over about 0.1 eV, is highest (1.09) at −0.25 eV. It stays above half of that from −1.43 to +0.38 eV. Within 1.5 eV of the Fermi level it is lowest (0.36) at +0.95 eV.", "The remaining notes are on the crystal's structure and ground state.", "The crystal lies 24 meV per atom above another structure of this formula, one built by analogy with a form of BaTc₂P₂, in space group Fddd.", "The magnetic order is undecided, since the lowest states are too close to rank with confidence. DFT often gives a metal weak moments that the real one lacks, so this one's may not be real."]}, "run_times": {"this_property": ["Our DFT code, r²SCAN single point with density of states, 2 runs (5 atoms, 9×9×9 k-mesh, 17×17×17 k-mesh for the density of states, spin-polarised): 32 to 38 s each on 16 vCPUs (Intel Xeon).", "Of these, the runs added for the analysis of the shells (methods run: r²SCAN) used 10 vCPU-minutes.", "Of these, the runs added for the analysis of the Fermi level (methods run: r²SCAN) used 8.5 vCPU-minutes.", "A calculation may also rest on runs that weren't added for it."]}}